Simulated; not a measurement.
{"formula": "Zr2Ti3Sn4", "space_group": "P2_1/c", "property": "Bader charges", "method": {"name": "r²SCAN, with Bader's analysis of the density", "program": "our DFT code", "known_error": "In our tests on over 100 crystals, our DFT code's and VASP's mean charges of an element differed by 0.01 e in the median, and by about 0.3 e at most, in perchlorates, where our DFT code's match a calculation with all the electrons."}, "notes": ["A Bader charge is not an oxidation state: in a salt it's usually smaller, and in an alloy it also counts how the atoms share the space.", "Our own script averages the atoms' charges, and gives any maximum of the density on a bond between two like atoms of a non-metal or metalloid to those atoms.", "Electrons between the atoms, as in an electride, count as an atom's unless the density has a maximum there.", "The values leave out spin–orbit coupling."], "values": {"mean_charges_e": {"Zr": 1.26, "Ti": 1.09, "Sn": -1.45}, "mean_basin_volumes_Å3": {"Zr": 17.4, "Ti": 12.5, "Sn": 28.3}}, "structure": {"cell": {"a": 7.389, "b": 7.385, "c": 7.268, "beta": 110.54}, "sites": [["Zr", "4e", 0.3154, 0.1701, 0.4505], ["Ti", "2a", 0, 0, 0], ["Ti", "4e", 0.2498, 0.6676, 0.2552], ["Sn", "4e", 0.0089, 0.1387, 0.6421], ["Sn", "4e", 0.4153, 0.5398, 0.655]], "relaxed_in": "r²SCAN", "starting_structure": "a guess, made by putting other elements into another crystal's structure, and relaxing or resizing it with learned potentials"}, "ground_state": {"method": "r²SCAN", "program": "our DFT code", "energy_above_hull_meV_per_atom": 0, "magnetic_order": "none"}, "run_times": {"this_property": ["Our DFT code, r²SCAN single point with Bader charges (18 atoms, 240 k-points): 28 s on 16 vCPUs (AMD EPYC)."]}}